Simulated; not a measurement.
{"formula": "Ca2GaTaO6", "space_group": "P2_1/c", "property": "lattice thermal conductivity", "of": {"temperature_K": 300}, "method": {"name": "the phonons' Boltzmann equation with three-phonon, four-phonon and isotope scattering, and wave-like tunnelling between branches, on forces from r²SCAN", "program": "The DFT code, phono3py 4.13 and FourPhonon 1.3, with our own scripts for the force constants", "known_error": "In our test of r²SCAN near 300 K on 44 crystals that are bonded in three dimensions, it lay typically 13% above single crystals' measured values and 50% above polycrystals', and one in ten was off by a factor of 2."}, "notes": ["The crystal is taken as perfectly ordered, and any mixing of its elements on one kind of site, as in a solid solution, would usually lower the conductivity, and greatly if their masses differ widely.", "The conductivity is a mean over directions, for the perfect lattice as it is at 0 K, whether or not that survives to this temperature.", "The force constants were fitted to the forces in 70 randomly displaced supercells, with Born charges found by perturbation theory with r²SCAN.", "The strongest bonds set the cubic forces' share, which says little of a loosely held atom.", "The carriers' medians are weighted by the heat that each mode carries, and that of the free path needn't be the product of the other two. These medians follow whichever modes still carry the heat, so more scattering can raise them.", "Branches are counted from the lowest at each wavevector.", "The phonons' mesh has 315 wavevectors, and a listed mode's share of the heat is that of all its equivalent wavevectors together. The modes nearest Γ also stand for the longer waves that the mesh misses, so their shares, and those of the lowest frequencies, depend on the mesh.", "Tunnelling between branches is in the conductivity, and is left out of the shares of the heat and of the medians.", "Wavevectors q are in the reciprocal axes of the conventional cell.", "The values leave out spin–orbit coupling.", "The remaining notes are on the crystal's structure and ground state.", "In a wide-gap oxide of Ti, V, Nb, Ta, Mo or W, the gap in r²SCAN is typically 0 to 15% below the measured edge of absorption, by our tests."], "values": {"conductivity_W_per_m_K": 5.7, "conductivity_by_axis_W_per_m_K": {"a": 5.7, "b": 5.4, "c": 5.8}, "principal_conductivities_W_per_m_K": [5.4, 5.7, 6.0], "isotopically_pure_conductivity_W_per_m_K": 5.7, "conductivity_in_100_nm_grains_W_per_m_K": 4.1, "conductivity_by_axis_within_one_100_nm_grain_W_per_m_K": {"a": 4.2, "b": 4.0, "c": 4.2}, "frequency_below_which_heat_is_carried_in_100_nm_grains_cm-1": {"50%": 89, "90%": 311}, "percent_of_heat_by_the_lowest_three_branches_in_100_nm_grains": 58, "lattice_thermal_diffusivity_mm2_per_s": 2.0, "isochoric_heat_capacity_MJ_per_m3_K": 2.83, "heat_carriers": {"median_free_path_nm": 32, "median_speed_km_per_s": 3.4, "median_lifetime_ps": 8.0, "percent_of_heat_capacity_that_carries_half_the_heat": 0.64}, "frequency_below_which_heat_is_carried_cm-1": {"50%": 78, "90%": 250}, "percent_of_heat_by_frequency_cm-1": {"0 to 50": 23, "50 to 100": 46, "100 to 150": 12, "150 to 200": 6, "200 to 250": 3, "250 to 300": 2, "300 to 350": 2, "350 to 400": 2, "over 400": 4}, "percent_of_heat_by_branch": {"1": 21, "2": 24, "3": 25, "4": 3, "5": 5, "6": 2, "7 to 60": 21}, "modes_that_carry_the_most_heat": [{"branch": 3, "at": "q = (1/9, 0, 0)", "equivalent_wavevectors": 2, "frequency_cm-1": 59, "speed_km_per_s": 6.7, "lifetime_ps": 25, "percent_of_heat": 4.4}, {"branch": 3, "at": "q = (1/9, 0, −1/5)", "equivalent_wavevectors": 2, "frequency_cm-1": 54, "speed_km_per_s": 6.6, "lifetime_ps": 20, "percent_of_heat": 3.3}, {"branch": 3, "at": "q = (0, 1/7, 1/5)", "equivalent_wavevectors": 4, "frequency_cm-1": 87, "speed_km_per_s": 6.5, "lifetime_ps": 11, "percent_of_heat": 3.3}, {"branch": 3, "at": "q = (0, 1/7, 0)", "equivalent_wavevectors": 2, "frequency_cm-1": 59, "speed_km_per_s": 6.5, "lifetime_ps": 16, "percent_of_heat": 3.1}, {"branch": 2, "at": "q = (0, 1/7, 0)", "equivalent_wavevectors": 2, "frequency_cm-1": 38, "speed_km_per_s": 4.2, "lifetime_ps": 33, "percent_of_heat": 2.7}, {"branch": 3, "at": "q = (1/9, 1/7, 0)", "equivalent_wavevectors": 4, "frequency_cm-1": 83, "speed_km_per_s": 6.4, "lifetime_ps": 8.7, "percent_of_heat": 2.5}, {"branch": 1, "at": "q = (0, 0, 1/5)", "equivalent_wavevectors": 2, "frequency_cm-1": 34, "speed_km_per_s": 3.8, "lifetime_ps": 41, "percent_of_heat": 2.4}, {"branch": 2, "at": "q = (0, 0, 1/5)", "equivalent_wavevectors": 2, "frequency_cm-1": 37, "speed_km_per_s": 4.1, "lifetime_ps": 33, "percent_of_heat": 2.2}], "heat_capacity_weighted_anharmonic_linewidth_percent_of_frequency": 2.2, "cubic_forces_at_classical_thermal_displacements_percent_of_harmonic": 14, "four_phonon_percent_of_heat_carrying_phonons_scattering": 6, "tunnelling_percent_of_conductivity": 11}, "structure": {"cell": {"a": 5.404, "b": 5.514, "c": 9.388, "beta": 124.96}, "sites": [["Ca", "4e", 0.2383, 0.045, 0.7486], ["Ga", "2a", 0, 0, 0], ["Ta", "2d", 0.5, 0, 0.5], ["O", "4e", 0.1639, 0.2073, 0.4573], ["O", "4e", 0.2494, 0.7086, 0.4555], ["O", "4e", 0.3332, 0.023, 0.2498]], "relaxed_in": "r²SCAN", "starting_structure": "a guess, made by putting other elements into a known structure and scaling its cell"}, "ground_state": {"method": "r²SCAN", "program": "dft", "energy_above_hull_meV_per_atom": 0, "magnetic_order": "none"}, "notes_on_the_results": {"notes": ["The direction of the lowest principal value lies along b.", "The conductivity would be 6% higher without four-phonon scattering, and unchanged in the relaxation-time approximation.", "Our own correction for the longest sound waves, which phono3py's mesh samples poorly, gives 16% of the conductivity.", "The grains' walls are taken to scatter every phonon. The conductivity in grains includes 0.61 W/(m K) of tunnelling, which was calculated again with the walls' scattering added to the modes' widths. The values by axis within one grain include tunnelling.", "Tunnelling isn't calculated again for the mean values without four-phonon scattering and with one isotope of each element, but is held at 0.61 W/(m K).", "By the fitted force constants, the lowest optical mode at Γ is 99 cm⁻¹, moving the atoms mostly along a, with 65% of its kinetic energy on Ta, 15% on Ca and 13% on O; and the lowest mode of the waves that double the cell, at q = (0, 0, 1/2), is 76 cm⁻¹, moving the atoms mostly along a, with 52% of its kinetic energy on Ta, 19% on O, 16% on Ca and 13% on Ga. A mode can be low because its atoms are heavy, so these shares needn't show which atom is held most loosely.", "A separate calculation of its harmonic spectrum, by frozen waves, found no imaginary mode at its own wavevectors."]}, "run_times": {"this_property": ["Drawing of randomly displaced supercells: 2 s on 4 vCPUs (Intel Xeon).", "r²SCAN single point, 68 runs: from 8 s (60 atoms, 2×2×2 k-mesh) to 20 s (100 atoms, 6 k-points) on 16 vCPUs (AMD EPYC), summing to 15 min.", "r²SCAN single point, 6 runs (60 atoms, 6 k-points): 20 to 26 s each on 4 vCPUs (AMD EPYC), summing to 2.2 min.", "r²SCAN DFPT permittivity and Born charges with their ground state (20 atoms, 36 k-points, further k-points of its own for the field's response): 21 s on 16 vCPUs (AMD EPYC).", "phono3py and FourPhonon, phonon Boltzmann transport with three-phonon scattering and randomly sampled four-phonon processes, after a fit of force constants to given forces (20 atoms, 315 three-phonon q-points): 5.3 min on 16 vCPUs (AMD EPYC).", "Together these used 5.6 vCPU-hours."]}}